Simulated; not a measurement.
{"property": "binding of a point defect to a dislocation", "host": "Ta", "host_structure": "bcc", "dislocation": "1/2⟨111⟩ 71° mixed dislocation", "burgers_vector": "1/2⟨111⟩, 2.84 Å long", "line": "⟨111⟩", "glide_plane": "{110}", "defect": "Cr in place of Ta", "series": ["Substitutes for Ta, and its vacancy, at the 1/2⟨111⟩ 71° mixed dislocation in Ta, by defect", "Cr in place of Ta at the dislocations of Ta, by dislocation", "Substitutional Cr at the 1/2⟨111⟩ 71° mixed dislocation in bcc elements, by host"], "definition": "The defect's energy in the perfect crystal less that at its best place found at the core, each over the same cell without it, so that a positive value means attraction. The defect is defined by the atoms added and removed, and may take any shape.", "cell": "A periodic cell of 414 atoms, 8.5 Å long along the line, has two straight dislocations of opposite sign. Each lies 19 Å from the nearest other, and the cell was strained to cancel its mean normal stresses across the line, which leaves shear stresses of up to 0.2 GPa. One dislocation takes the defect.", "method": "Plane-wave PAW DFT in our DFT code, at 0 K, with no vibrations or spin–orbit coupling. Every run has a cutoff of 330 eV (the middle of its fade, and below the program's default for many elements), with our DFT code's larger frozen core for Ta, and Gaussian smearing of 0.25 eV. PBEsol relaxed the structures, at its own lattice. The values in r²SCAN and RPBE are single points on those, scaled to each one's own volume. Each supercell's energy follows our DFT code's search for lower electronic states, magnetic ones included. The reference is a perfect supercell of 216 atoms with the same length along the line. Forces are under 0.02 eV/Å, with the atoms over 11 Å across the line from the defect held, on a 1×1×2 k-mesh that is shifted by a quarter step. Half-shifted meshes of 2×2×7 and 3×3×7 in the two cells, run from the same moments with no new search, change PBEsol's binding by +0.00 eV, which is added to each method's value. They also decide between places within 0.08 eV.", "search": "At the core the learned potential PET-OMat made 33 relaxations, from unlike sites and from random leaps. DFT relaxed 5 structures: the lowest of those and some sites picked for their strain or bonding. The perfect crystal was searched likewise, with 1 in DFT.", "known_errors": "This kind of calculation narrowly missed its check against measurements. r²SCAN gave 9 of 13 bindings within a factor of 1.5 (median error 18%), while H in Al, N in Fe, O in Ta and Ag in Al were 36 to 70% too weak. Differences between like cases had 13 of 16 signs right, but a median error of 53%, where 50% was allowed. That covers only the hosts Al, Fe, Ni, Cu, Ag, Ta and W. In a test with embedded-atom potentials, this cell bound a vacancy 14% more strongly in W and 15% more strongly in Fe than a cell over twice as wide. In 5 DFT repeats, a line at least half as long again changed the binding by 0.015 eV (3%) on average. In 11 random cases, a search twice as wide and from another seed changed none by over 0.03 eV (3%). On nine bindings in Al, Cu, Mo and W, eight of them in smaller cells, r²SCAN in VASP differed by 0.012 eV (2%) on average, and by at most 0.035 eV (9%). On 27 in Al, Nb and Ta it differed by 0.029 eV (4%) on average, and most for Fe, whose moments differed too: by 0.12 eV (14%) in Ta, and by 0.23 eV in Nb, where our DFT code found no binding. In 58 tests of r²SCAN, PBEsol and RPBE on small cells, these settings gave forces within 0.5% of those at 600 eV with the default cores.", "binding_energy_eV": {"PBEsol": 0.7, "r²SCAN": 0.67, "RPBE": 0.64}, "agreement": "All find attraction. They span 0.06 eV, or 9% of their mean size.", "by_place": {"about": "PBEsol's binding at each unlike place that it relaxed, on the relaxations' mesh, plus the finer meshes' change of the best place's binding. So the other rows can be 0.1 eV off.", "columns": ["x from the core's middle (Å)", "y", "the clean site's volume (% over the crystal's)", "nearest atoms", "binding (eV)"], "rows": [[-1.2, -0.8, -4.4, "9 Ta at 2.42–3.01 Å", 0.7], [1.3, -0.7, -4.3, "9 Ta at 2.42–3.01 Å", 0.7], [-3.7, -0.6, -1.4, "8 Ta at 2.46–3.07 Å", 0.41], [-2.6, -12.3, -0.2, "14 Ta at 2.72–3.30 Å", 0.03, "between the dislocations"], [-1.6, 2.0, 9.8, "9 Ta at 2.61–3.17 Å", -0.51]]}, "structures_in_PBEsol": {"about": "Of the main states. Atoms are given in Å from the guest, with z along the line, and at the core y normal to {110}. The crystal's nearest neighbours are 2.84 Å apart. A Löwdin charge depends on its basis, and suits only a comparison of the two places.", "clean_core": {"atoms_unlike_the_crystal's_by_common_neighbour_analysis_in_2.84_ang_of_line": {"other": 4}}, "at_the_core": {"ang_from_the_core's_middle": 1.4, "side": "the extra half-plane's (compressed)", "clean_site's_Voronoi_volume_percent_over_the_crystal's": -4.4, "nearest_atoms": "9 Ta at 2.42–3.01 Å", "ang_off_its_site": 0.16, "host_atoms_that_moved_over_0.3_bonds": 0, "Lowdin_charge_e": 0.33, "moment_added_to_the_cell_muB": 0.0, "atoms": ["Cr 0.00 0.00 0.00", "Ta -2.25 0.35 -0.82", "Ta 2.24 0.21 0.94", "Ta 1.21 -2.21 -0.91", "Ta -1.29 -2.14 1.00", "Ta 0.02 0.09 2.79", "Ta -0.25 2.50 1.27", "Ta 0.04 0.10 -2.81", "Ta -0.17 2.54 -1.49", "Ta 2.39 0.19 -1.83", "Ta -2.39 0.34 1.97", "Ta -1.32 -2.19 -1.83", "Ta 1.25 -2.27 1.91", "Ta 2.85 2.65 -0.31", "Ta -3.18 2.76 0.30"]}, "in_the_perfect_crystal": {"nearest_atoms": "14 Ta at 2.75–3.29 Å", "ang_off_its_site": 0.0, "host_atoms_that_moved_over_0.3_bonds": 0, "Lowdin_charge_e": 0.34, "moment_added_to_the_cell_muB": 0.0, "atoms": ["Cr 0.00 0.00 0.00", "Ta -1.30 -2.24 0.92", "Ta 1.30 2.25 -0.92", "Ta 1.30 -2.25 -0.92", "Ta -1.30 2.25 0.92", "Ta -2.60 0.00 -0.92", "Ta 2.60 0.00 0.92", "Ta 0.00 0.00 2.78", "Ta 0.00 0.00 -2.78", "Ta -1.34 -2.32 -1.90", "Ta 1.34 2.32 1.90", "Ta 1.34 -2.32 1.91", "Ta -2.68 0.00 1.91", "Ta -1.34 2.32 -1.91", "Ta 2.68 0.00 -1.91"]}}, "run_times": ["PBEsol relaxation of the host alone in the dipole's cell, with a search for lower electronic states, in our DFT code (414 atoms): 94 s on one H200.", "a search of a defect's sites and shapes, with the learned potential PET-OMat, 2 runs (216 to 414 atoms): 53 to 105 s each on 16 vCPUs (AMD EPYC).", "PBEsol relaxation of the defect in the dipole's cell, with a search for lower electronic states, in our DFT code, 5 runs (414 atoms): 78 to 94 s each on one H100.", "PBEsol single point of the host alone in the dipole's cell, on a finer mesh, in our DFT code (414 atoms): 33 s on one H200.", "PBEsol single point of the defect in the dipole's cell, on a finer mesh, in our DFT code, 2 runs (414 atoms): 30 to 31 s each on one H100.", "r²SCAN single point of the defect in the dipole's cell, with a search for lower electronic states, in our DFT code (414 atoms): 102 s on one H100.", "r²SCAN single point of the host alone in the dipole's cell, with a search for lower electronic states, in our DFT code (414 atoms): 128 s on one H100.", "RPBE single point of the defect in the dipole's cell, with a search for lower electronic states, in our DFT code (414 atoms): 60 s on one H100.", "RPBE single point of the host alone in the dipole's cell, with a search for lower electronic states, in our DFT code (414 atoms): 69 s on one H200.", "PBEsol relaxation of the host alone in the perfect supercell, with a search for lower electronic states, in our DFT code (216 atoms): 680 s on 16 vCPUs (AMD EPYC).", "PBEsol relaxation of the defect in the perfect supercell, with a search for lower electronic states, in our DFT code (216 atoms): 28 s on one H100.", "PBEsol single point of the host alone in the perfect supercell, on a finer mesh, in our DFT code (216 atoms): 20 s on one H200.", "PBEsol single point of the defect in the perfect supercell, on a finer mesh, in our DFT code (216 atoms): 21 s on one H100.", "r²SCAN single point of the defect in the perfect supercell, with a search for lower electronic states, in our DFT code (216 atoms): 36 s on one H100.", "r²SCAN single point of the host alone in the perfect supercell, with a search for lower electronic states, in our DFT code (216 atoms): 1,587 s on 16 vCPUs (AMD EPYC).", "RPBE single point of the defect in the perfect supercell, with a search for lower electronic states, in our DFT code (216 atoms): 24 s on one H100.", "RPBE single point of the host alone in the perfect supercell, with a search for lower electronic states, in our DFT code (216 atoms): 688 s on 16 vCPUs (AMD EPYC)."]}